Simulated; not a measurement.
{"material": "Pm-3m HfIr₃(110) on Cm ScAl₃N₄(010) [wurtzite (11-20)]", "family": "metals on semiconductors and insulators", "design": {"substrate": "ScAl3N4", "film": "HfIr3", "fit": 1}, "method": "One abrupt interface between two stoichiometric slabs in vacuum, at 0 K, with the film strained to the substrate. Indices are on the axes of each space group's standard setting. Each crystal was relaxed beforehand in r²SCAN+rVV10 in VASP. The learned potential PET-MAD ranked its faces and endings, and with D3 chose the arrangement, and but for magnetic metals and some other magnets set the film's thinning and inner displacements and each slab's far face, which DFT holds as they are. r²SCAN+rVV10 in our DFT code (PAW, 480 eV, dipole correction) relaxed up to 6 Å on each side of the interface, and the same atoms of each slab alone, for up to three pairs of endings. The values are those of the pair with the highest work of separation less the cost of its two cuts, which is the potential's less what the bare slabs gain in DFT. Band edges are those of the unstrained bulk crystals in HSE06, plus any spin–orbit shift from r²SCAN in VASP, lined up by the atoms' potentials in each slab's middle, and followed to the interface along any field there.", "check_against_measurements": {"summary": "The barriers were compared with published measurements on 249 pairs, whatever face was measured and with a pair's two barriers related by its measured gap, and were 0.45 eV off for electrons and 0.53 for holes (root mean square), with the largest misses on wide gaps. Their differences between two substrates under one metal beat predicting none, though for electrons only narrowly without the gaps of over 5 eV, but those between two metals on one substrate didn't: they were 0.44 eV off against 0.38, though 70% of those measured at 0.2 eV or more had the right sign. The works were compared with those of 62 pairs, mostly from liquid drops on ceramics or glass and then raised by 28% (the median by which the solid metals' calculated surface energies exceed their liquids' measured surface tensions), and were 0.76 J/m² too high on average, most of all on nitrides, SiC and diamond, and their differences were worse than predicting none (1.04 against 0.54 J/m²). The dipole is unchecked. Where two metals' barriers were calculated to differ by 0.65 eV or more, the measured difference was typically a third of that, so a ranking of metals is the calculation's, and may not hold in real contacts. The 25 electron barriers that were calculated at 0.6 eV or less, with 1.5 eV or more for holes, were 0.5 eV too low on average. About a fifth of the library was added after this comparison: most of its magnets, ordered alloys and semimetals, every crystal of over 24 atoms, and those with Pr, Nd or a noble gas. Eleven electron barriers with those metals, seven of them Cr's, were then 0.77 eV off, or 0.43 without Cr on BN, which was 2.2 eV too low. Three more were stopped unfinished.", "properties": {"electron barrier": {"bar": "missed, with an error in a change of substrate of 0.63 eV, against a bar of 0.40 and 1.31 for predicting no change", "least_change_taken_as_resolved": "0.65 eV"}, "hole barrier": {"bar": "missed, with an error in a change of substrate of 0.80 eV, against a bar of 0.40 and 1.71 for predicting no change", "least_change_taken_as_resolved": "0.8 eV"}}, "failed": {"a barrier's change between two metals on one substrate": "an error of 0.44 eV, against a bar of 0.40 and 0.38 for predicting no change", "work of separation": "an error in a change of 1.04 J/m², against a bar of 0.45 and 0.54 for predicting no change"}}, "known_limit": "Against measurements of liquid metals on crystals with a gap, this method's works of separation did worse than predicting no change. They are those of ideal, clean faces, and can be many times the measured ones, above all on diamond, SiC and nitrides. Our DFT code often warns that a k-mesh, which is shifted off Γ, lacks the crystal's symmetry. For 107 bulk crystals with that warning, the HSE06 gaps were within 0.1 eV of VASP's. Its effect on the slabs is untested.", "warnings": ["ScAl₃N₄ is a small ordered cell, which stands for a crystal whose mixed atoms are usually disordered. Its gap and band edges may differ from a random one's by a few tenths of an eV.", "Nothing tests how far the two crystals would react in time, or whether this interface could be grown. Other faces, endings or oxygen contents can give very different values."], "substrate": {"formula": "ScAl3N4", "space_group": "Cm", "lattice_lengths_A": [11.554, 3.202, 5.592], "face": "(010)", "cells_in_the_ending": 1, "outer_planes_before_relaxing": "ScAl₃N₄, ScAl₃N₄ at 1.6 Å", "on_the_relaxed_bare_face": "each element's outermost atom lies at a depth of 0.0 Å for Sc, 0.1 Å for N and 0.4 Å for Al", "hse06_gap_eV": 5.04, "r2scan_rvv10_gap_without_spin_orbit_coupling_eV": 4.23, "spin_orbit_coupling_included": false, "bare_ionisation_energy_eV": 6.02, "bare_electron_affinity_eV": 0.98}, "film": {"formula": "HfIr3", "space_group": "Pm-3m", "lattice_lengths_A": [3.926, 3.926, 3.926], "face": "(110)", "cells_in_the_ending": 1, "outer_planes_before_relaxing": "Ir₂, HfIr at 1.4 Å, Ir₂ at 2.8 Å", "on_the_relaxed_bare_face": "each element's outermost atom lies at a depth of 0.0 Å for Ir and 1.2 Å for Hf", "note": "The lattice lengths are the unstrained crystal's, and the bare levels the strained film's.", "bare_work_function_eV": 4.76}, "fit": "5 cells of HfIr₃(110) on 2 of ScAl₃N₄(010), with [1-10] along [001], in 113.1 Å² and 292 atoms; the film is strained by +3.0% and +0.7% in the plane and −0.8% along its normal", "values": {"electron_barrier_eV": 2.52, "hole_barrier_eV": 2.52, "work_of_separation_J_per_m2": 2.57, "shortest_distance_across_A": 1.95, "interface_dipole_eV": 1.26}, "standard_errors": {}, "definitions": {"electron_barrier_eV": "The substrate's conduction edge less the Fermi level.", "hole_barrier_eV": "The Fermi level less the substrate's valence edge.", "work_of_separation_J_per_m2": "The energy to part the interface into two relaxed slabs, with the film still strained.", "shortest_distance_across_A": "The shortest distance between an atom of the substrate and one of the film.", "interface_dipole_eV": "How far joining raises the film's levels against the substrate's, from where a common vacuum level puts them."}, "search": ["the learned potential PET-MAD, with D3's dispersion, relaxed 32 placings of 2 pairs of endings, and has a work of separation of 2.73 J/m² for this one", "ScAl₃N₄ ends, before relaxing and in one cell of its face, in ScAl₃N₄, ScAl₃N₄ at 1.6 Å", "HfIr₃ ends, before relaxing and in one cell of its face, in Ir₂, HfIr at 1.4 Å, Ir₂ at 2.8 Å", "ScAl₃N₄'s indices are on its ordered cell's axes, and its (010) is the (11-20) face of its parent wurtzite"], "other_endings": ["in the same DFT with HfIr₃ ending in HfIr, Ir₂ at 1.4 Å, HfIr at 2.8 Å, which ranks 0.64 J/m² behind: electron barrier 2.12 eV, hole barrier 2.92 eV, dipole +1.02 eV and work of separation 1.94 J/m², with a bare work function of 4.12 eV for HfIr₃ and Ir–N nearest across (its joined cell's furthest atom, of Al, moved 1.26 Å; less sure, for a rearranged joined cell)"], "bonding": "shortest distance across 1.95 Å (Ir–N, the film's atom first); contacts within 1.17 times their covalent radii and 0.7 Å of both atoms' shortest: Ir–N 8.8 per nm² at 1.95–2.28 Å, Hf–N 0.9 per nm² at 2.27 Å, Ir–Al 8.8 per nm² at 2.30–2.81 Å, Ir–Sc 5.3 per nm² at 2.51–2.99 Å, Hf–Al 0.9 per nm² at 3.23 Å", "structure": {"cell_A": [[5.592, 0.0, 0.0], [0.001, 20.222, 0.0], [0.0, 0.0, 44.8]], "symbols": "Sc Al Al Al N N N N Sc Al Al Al N N N N Sc Al Al Al N N N N Sc Al Al Al N N N N Sc Al Al Al N N N N Sc Al Al Al N N N N Sc Al Al Al N N N N Sc Al Al Al N N N N Sc Al Al Al N N N N Sc Al Al Al N N N N Sc Al Al Al N N N N Sc Al Al Al N N N N Sc Al Al Al N N N N Sc Al Al Al N N N N Sc Al Al Al N N N N Sc Al Al Al N N N N Sc Al Al Al N N N N Sc Al Al Al N N N N Sc Al Al Al N N N N Sc Al Al Al N N N N Sc Al Al Al N N N N Sc Al Al Al N N N N Sc Al Al Al N N N N Sc Al Al Al N N N N Hf Ir Ir Ir Hf Ir Ir Ir Hf Ir Ir Ir Hf Ir Ir Ir Hf Ir Ir Ir Hf Ir Ir Ir Hf Ir Ir Ir Hf Ir Ir Ir Hf Ir Ir Ir Hf Ir Ir Ir Hf Ir Ir Ir Hf Ir Ir Ir Hf Ir Ir Ir Hf Ir Ir Ir Hf Ir Ir Ir Hf Ir Ir Ir Hf Ir Ir Ir Hf Ir Ir Ir Hf Ir Ir Ir Hf Ir Ir Ir Hf Ir Ir Ir Hf Ir Ir Ir Hf Ir Ir Ir Hf Ir Ir Ir Hf Ir Ir Ir", "substrate_atoms": 192, "positions_from_the_learned_potential_A": [[2.72, 4.99, 6.52], [4.48, 2.71, 7.1], [3.01, 0.13, 6.97], [4.41, 7.66, 7.01], [4.64, 4.47, 6.81], [2.86, 1.93, 6.89], [4.55, 9.41, 6.6], [2.78, 6.93, 6.88], [0.03, 10.06, 8.2], [1.87, 7.6, 8.34], [5.57, 5.1, 8.3], [1.83, 2.55, 8.34], [2.0, 9.51, 8.34], [0.0, 7.06, 8.35], [1.73, 4.41, 8.22], [0.01, 2.03, 8.39], [2.77, 5.04, 9.87], [4.69, 2.62, 9.98], [2.84, 0.04, 9.94], [4.64, 7.6, 9.97], [4.78, 4.52, 9.94], [2.82, 2.01, 9.95], [4.58, 9.48, 9.88], [2.78, 7.12, 9.96], [0.0, 10.11, 11.53], [1.91, 7.68, 11.53], [0.04, 5.11, 11.53], [1.86, 2.54, 11.53], [2.0, 9.58, 11.53], [0.04, 7.07, 11.53], [1.76, 4.41, 11.53], [0.0, 2.08, 11.53], [2.8, 5.05, 13.13], [4.7, 2.63, 13.13], [2.83, 0.05, 13.13], [4.66, 7.6, 13.13], [4.79, 4.53, 13.13], [2.84, 2.01, 13.13], [4.55, 9.47, 13.13], [2.8, 7.13, 13.13], [0.0, 10.11, 14.73], [1.91, 7.68, 14.73], [0.04, 5.11, 14.73], [1.86, 2.54, 14.73], [2.0, 9.58, 14.73], [0.04, 7.07, 14.73], [1.76, 4.41, 14.73], [0.0, 2.08, 14.73], [2.8, 5.05, 16.33], [4.7, 2.63, 16.33], [2.83, 0.05, 16.33], [4.66, 7.6, 16.33], [4.79, 4.53, 16.33], [2.84, 2.01, 16.33], [4.55, 9.47, 16.33], [2.8, 7.13, 16.33], [0.0, 10.11, 17.93], [1.91, 7.68, 17.93], [0.04, 5.11, 17.93], [1.86, 2.54, 17.93], [2.0, 9.58, 17.93], [0.04, 7.07, 17.93], [1.76, 4.41, 17.93], [0.0, 2.08, 17.93], [2.79, 5.01, 19.56], [4.69, 2.61, 19.53], [2.83, 0.03, 19.55], [4.64, 7.6, 19.5], [4.79, 4.52, 19.52], [2.81, 2.02, 19.55], [4.56, 9.47, 19.54], [2.8, 7.09, 19.49], [0.03, 10.16, 21.11], [1.87, 7.63, 21.03], [0.01, 5.1, 21.1], [1.83, 2.57, 21.14], [1.97, 9.52, 20.99], [0.01, 7.05, 21.09], [1.76, 4.45, 21.25], [5.57, 2.09, 21.14], [2.72, 5.09, 22.91], [4.64, 2.59, 22.74], [2.82, 0.04, 22.75], [4.64, 7.73, 22.63], [4.71, 4.54, 22.69], [2.8, 2.02, 22.74], [4.61, 9.55, 22.71], [2.8, 7.18, 22.66], [4.49, 10.43, 24.61], [1.82, 7.96, 24.06], [5.47, 5.42, 24.11], [1.74, 2.4, 24.29], [2.26, 9.84, 24.21], [0.1, 7.25, 24.11], [1.53, 4.36, 24.58], [5.58, 1.76, 24.13], [2.72, 15.1, 6.52], [4.48, 12.82, 7.1], [3.01, 10.24, 6.97], [4.41, 17.77, 7.01], [4.64, 14.58, 6.81], [2.86, 12.04, 6.89], [4.55, 19.52, 6.6], [2.78, 17.04, 6.88], [0.03, 20.17, 8.2], [1.87, 17.71, 8.34], [5.57, 15.21, 8.3], [1.83, 12.66, 8.34], [2.01, 19.63, 8.34], [0.0, 17.17, 8.35], [1.73, 14.52, 8.22], [0.01, 12.14, 8.39], [2.77, 15.15, 9.87], [4.69, 12.73, 9.98], [2.84, 10.15, 9.94], [4.64, 17.71, 9.97], [4.78, 14.63, 9.94], [2.82, 12.12, 9.95], [4.58, 19.59, 9.88], [2.78, 17.23, 9.96], [0.0, 20.22, 11.53], [1.91, 17.79, 11.53], [0.04, 15.22, 11.53], [1.86, 12.66, 11.53], [2.0, 19.69, 11.53], [0.04, 17.18, 11.53], [1.76, 14.53, 11.53], [0.0, 12.19, 11.53], [2.8, 15.17, 13.13], [4.7, 12.74, 13.13], [2.83, 10.16, 13.13], [4.66, 17.71, 13.13], [4.79, 14.64, 13.13], [2.84, 12.12, 13.13], [4.55, 19.58, 13.13], [2.8, 17.25, 13.13], [0.0, 20.22, 14.73], [1.91, 17.79, 14.73], [0.04, 15.22, 14.73], [1.86, 12.66, 14.73], [2.0, 19.69, 14.73], [0.04, 17.18, 14.73], [1.76, 14.53, 14.73], [0.0, 12.19, 14.73], [2.8, 15.17, 16.33], [4.7, 12.74, 16.33], [2.83, 10.16, 16.33], [4.66, 17.71, 16.33], [4.79, 14.64, 16.33], [2.84, 12.12, 16.33], [4.55, 19.58, 16.33], [2.8, 17.25, 16.33], [0.0, 20.22, 17.93], [1.91, 17.79, 17.93], [0.04, 15.22, 17.93], [1.86, 12.66, 17.93], [2.0, 19.69, 17.93], [0.04, 17.18, 17.93], [1.76, 14.53, 17.93], [0.0, 12.19, 17.93], [2.78, 15.16, 19.6], [4.69, 12.75, 19.48], [2.85, 10.17, 19.47], [4.66, 17.72, 19.5], [4.78, 14.64, 19.54], [2.83, 12.13, 19.51], [4.57, 19.6, 19.57], [2.81, 17.23, 19.51], [5.58, 20.22, 21.22], [1.89, 17.73, 21.1], [0.03, 15.18, 21.15], [1.85, 12.68, 21.09], [1.97, 19.65, 21.15], [0.05, 17.11, 21.04], [1.78, 14.53, 21.3], [0.01, 12.23, 21.05], [2.67, 14.98, 23.08], [4.69, 12.73, 22.62], [2.91, 10.11, 22.42], [4.63, 17.56, 22.56], [4.72, 14.62, 22.81], [2.86, 12.04, 22.59], [4.49, 19.42, 22.74], [2.83, 17.04, 22.63], [5.42, 19.43, 24.51], [2.03, 17.75, 24.16], [5.52, 15.17, 24.45], [1.82, 11.73, 24.16], [1.97, 19.65, 24.32], [0.23, 17.1, 23.99], [1.57, 14.27, 25.03], [0.03, 12.04, 24.04], [1.53, 10.87, 38.28], [4.33, 10.87, 38.25], [2.94, 12.89, 37.09], [0.13, 12.89, 37.08], [4.32, 10.87, 35.62], [1.53, 10.87, 35.67], [0.14, 12.89, 34.28], [2.92, 12.89, 34.28], [1.53, 10.87, 32.89], [4.33, 10.87, 32.89], [2.93, 12.89, 31.52], [0.13, 12.89, 31.52], [4.34, 10.88, 30.1], [1.54, 10.87, 30.08], [0.18, 12.92, 28.7], [2.94, 12.89, 28.7], [1.52, 10.85, 27.34], [4.34, 10.84, 27.33], [2.98, 12.92, 25.99], [0.04, 12.92, 25.94], [1.53, 14.92, 38.28], [4.33, 14.91, 38.25], [2.94, 16.94, 37.09], [0.13, 16.93, 37.08], [4.32, 14.92, 35.62], [1.53, 14.92, 35.67], [0.14, 16.94, 34.28], [2.92, 16.94, 34.28], [1.53, 14.92, 32.89], [4.33, 14.92, 32.89], [2.93, 16.94, 31.52], [0.13, 16.94, 31.52], [4.33, 14.91, 30.1], [1.53, 14.92, 30.08], [0.17, 16.94, 28.77], [2.91, 16.95, 28.79], [1.59, 14.97, 27.2], [4.4, 14.95, 27.27], [3.2, 17.06, 26.19], [0.16, 17.09, 26.11], [1.53, 18.96, 38.28], [4.33, 18.96, 38.25], [2.94, 0.76, 37.09], [0.13, 0.76, 37.08], [4.32, 18.96, 35.62], [1.53, 18.96, 35.67], [0.14, 0.76, 34.28], [2.92, 0.76, 34.28], [1.53, 18.96, 32.89], [4.33, 18.96, 32.89], [2.93, 0.76, 31.52], [0.13, 0.76, 31.52], [4.33, 18.94, 30.14], [1.53, 18.97, 30.13], [0.13, 0.78, 28.81], [2.94, 0.76, 28.78], [1.55, 19.04, 27.4], [4.38, 19.11, 27.33], [2.76, 0.71, 25.92], [5.49, 1.21, 26.02], [1.53, 2.78, 38.28], [4.33, 2.78, 38.25], [2.94, 4.8, 37.09], [0.13, 4.8, 37.08], [4.32, 2.78, 35.62], [1.53, 2.78, 35.67], [0.14, 4.8, 34.28], [2.92, 4.8, 34.28], [1.53, 2.78, 32.89], [4.33, 2.78, 32.89], [2.93, 4.8, 31.52], [0.13, 4.8, 31.52], [4.31, 2.78, 30.18], [1.51, 2.78, 30.2], [0.11, 4.79, 28.86], [2.9, 4.8, 28.82], [1.58, 2.71, 27.53], [4.24, 2.83, 27.46], [2.98, 4.71, 26.04], [0.2, 4.58, 26.23], [1.53, 6.83, 38.28], [4.33, 6.82, 38.25], [2.94, 8.85, 37.09], [0.13, 8.85, 37.08], [4.32, 6.83, 35.62], [1.53, 6.83, 35.67], [0.14, 8.85, 34.28], [2.92, 8.85, 34.28], [1.53, 6.83, 32.89], [4.33, 6.83, 32.89], [2.93, 8.85, 31.52], [0.13, 8.85, 31.52], [4.31, 6.85, 30.13], [1.51, 6.83, 30.15], [0.14, 8.82, 28.72], [2.9, 8.83, 28.76], [1.52, 6.73, 27.41], [4.26, 6.72, 27.34], [2.86, 8.75, 26.1], [0.01, 8.51, 25.99]], "relaxed_positions_A": [[2.72, 4.99, 6.52], [4.48, 2.71, 7.1], [3.01, 0.13, 6.97], [4.41, 7.66, 7.01], [4.64, 4.47, 6.81], [2.86, 1.93, 6.89], [4.55, 9.41, 6.6], [2.78, 6.93, 6.88], [0.03, 10.06, 8.2], [1.87, 7.6, 8.34], [5.57, 5.1, 8.3], [1.83, 2.55, 8.34], [2.0, 9.51, 8.34], [0.0, 7.06, 8.35], [1.73, 4.41, 8.22], [0.01, 2.03, 8.39], [2.77, 5.04, 9.87], [4.69, 2.62, 9.98], [2.84, 0.04, 9.94], [4.64, 7.6, 9.97], [4.78, 4.52, 9.94], [2.82, 2.01, 9.95], [4.58, 9.48, 9.88], [2.78, 7.12, 9.96], [0.0, 10.11, 11.53], [1.91, 7.68, 11.53], [0.04, 5.11, 11.53], [1.86, 2.54, 11.53], [2.0, 9.58, 11.53], [0.04, 7.07, 11.53], [1.76, 4.41, 11.53], [0.0, 2.08, 11.53], [2.8, 5.05, 13.13], [4.7, 2.63, 13.13], [2.83, 0.05, 13.13], [4.66, 7.6, 13.13], [4.79, 4.53, 13.13], [2.84, 2.01, 13.13], [4.55, 9.47, 13.13], [2.8, 7.13, 13.13], [0.0, 10.11, 14.73], [1.91, 7.68, 14.73], [0.04, 5.11, 14.73], [1.86, 2.54, 14.73], [2.0, 9.58, 14.73], [0.04, 7.07, 14.73], [1.76, 4.41, 14.73], [0.0, 2.08, 14.73], [2.8, 5.05, 16.33], [4.7, 2.63, 16.33], [2.83, 0.05, 16.33], [4.66, 7.6, 16.33], [4.79, 4.53, 16.33], [2.84, 2.01, 16.33], [4.55, 9.47, 16.33], [2.8, 7.13, 16.33], [0.0, 10.11, 17.93], [1.91, 7.68, 17.93], [0.04, 5.11, 17.93], [1.86, 2.54, 17.93], [2.0, 9.58, 17.93], [0.04, 7.07, 17.93], [1.76, 4.41, 17.93], [0.0, 2.08, 17.93], [2.78, 5.0, 19.58], [4.69, 2.61, 19.53], [2.82, 0.04, 19.56], [4.64, 7.6, 19.5], [4.78, 4.51, 19.51], [2.81, 2.03, 19.56], [4.56, 9.48, 19.54], [2.8, 7.08, 19.49], [0.04, 10.15, 21.14], [1.87, 7.62, 21.04], [-0.01, 5.11, 21.1], [1.81, 2.56, 21.16], [1.98, 9.52, 21.0], [0.02, 7.06, 21.08], [1.74, 4.45, 21.26], [5.56, 2.08, 21.14], [2.69, 5.08, 22.95], [4.63, 2.6, 22.74], [2.8, 0.03, 22.78], [4.64, 7.71, 22.64], [4.68, 4.54, 22.66], [2.79, 2.01, 22.73], [4.61, 9.54, 22.73], [2.8, 7.17, 22.65], [4.51, 10.45, 24.64], [1.81, 7.93, 24.07], [5.37, 5.39, 24.14], [1.77, 2.4, 24.33], [2.26, 9.82, 24.23], [0.1, 7.22, 24.11], [1.52, 4.39, 24.63], [5.59, 1.85, 24.15], [2.72, 15.1, 6.52], [4.48, 12.82, 7.1], [3.01, 10.24, 6.97], [4.41, 17.77, 7.01], [4.64, 14.58, 6.81], [2.86, 12.04, 6.89], [4.55, 19.52, 6.6], [2.78, 17.04, 6.88], [0.03, 20.17, 8.2], [1.87, 17.71, 8.34], [5.57, 15.21, 8.3], [1.83, 12.66, 8.34], [2.01, 19.63, 8.34], [0.0, 17.17, 8.35], [1.73, 14.52, 8.22], [0.01, 12.14, 8.39], [2.77, 15.15, 9.87], [4.69, 12.73, 9.98], [2.84, 10.15, 9.94], [4.64, 17.71, 9.97], [4.78, 14.63, 9.94], [2.82, 12.12, 9.95], [4.58, 19.59, 9.88], [2.78, 17.23, 9.96], [0.0, 20.22, 11.53], [1.91, 17.79, 11.53], [0.04, 15.22, 11.53], [1.86, 12.66, 11.53], [2.0, 19.69, 11.53], [0.04, 17.18, 11.53], [1.76, 14.53, 11.53], [0.0, 12.19, 11.53], [2.8, 15.17, 13.13], [4.7, 12.74, 13.13], [2.83, 10.16, 13.13], [4.66, 17.71, 13.13], [4.79, 14.64, 13.13], [2.84, 12.12, 13.13], [4.55, 19.58, 13.13], [2.8, 17.25, 13.13], [0.0, 20.22, 14.73], [1.91, 17.79, 14.73], [0.04, 15.22, 14.73], [1.86, 12.66, 14.73], [2.0, 19.69, 14.73], [0.04, 17.18, 14.73], [1.76, 14.53, 14.73], [0.0, 12.19, 14.73], [2.8, 15.17, 16.33], [4.7, 12.74, 16.33], [2.83, 10.16, 16.33], [4.66, 17.71, 16.33], [4.79, 14.64, 16.33], [2.84, 12.12, 16.33], [4.55, 19.58, 16.33], [2.8, 17.25, 16.33], [0.0, 20.22, 17.93], [1.91, 17.79, 17.93], [0.04, 15.22, 17.93], [1.86, 12.66, 17.93], [2.0, 19.69, 17.93], [0.04, 17.18, 17.93], [1.76, 14.53, 17.93], [0.0, 12.19, 17.93], [2.77, 15.15, 19.62], [4.69, 12.75, 19.49], [2.85, 10.18, 19.48], [4.66, 17.72, 19.5], [4.78, 14.64, 19.54], [2.83, 12.14, 19.51], [4.57, 19.6, 19.58], [2.81, 17.22, 19.5], [5.57, 20.21, 21.26], [1.9, 17.74, 21.1], [0.02, 15.19, 21.17], [1.85, 12.68, 21.11], [1.97, 19.65, 21.15], [0.05, 17.12, 21.04], [1.78, 14.53, 21.32], [0.01, 12.22, 21.05], [2.68, 14.98, 23.11], [4.69, 12.73, 22.63], [2.9, 10.1, 22.45], [4.62, 17.56, 22.57], [4.72, 14.62, 22.8], [2.87, 12.03, 22.59], [4.48, 19.43, 22.78], [2.83, 17.04, 22.62], [5.4, 19.34, 24.57], [2.02, 17.73, 24.16], [5.54, 15.15, 24.44], [1.83, 11.72, 24.19], [1.93, 19.63, 24.32], [0.23, 17.09, 23.99], [1.58, 14.26, 25.08], [0.06, 12.04, 24.02], [1.52, 10.84, 38.27], [4.31, 10.84, 38.24], [2.92, 12.86, 37.07], [0.12, 12.86, 37.07], [4.31, 10.84, 35.6], [1.52, 10.84, 35.66], [0.13, 12.86, 34.27], [2.91, 12.86, 34.27], [1.52, 10.84, 32.88], [4.31, 10.84, 32.88], [2.92, 12.87, 31.51], [0.12, 12.86, 31.51], [4.33, 10.85, 30.12], [1.52, 10.83, 30.09], [0.16, 12.89, 28.7], [2.91, 12.87, 28.71], [1.54, 10.81, 27.34], [4.35, 10.82, 27.35], [2.97, 12.9, 26.01], [0.02, 12.92, 25.96], [1.52, 14.89, 38.27], [4.31, 14.88, 38.24], [2.92, 16.91, 37.07], [0.12, 16.91, 37.07], [4.31, 14.89, 35.6], [1.52, 14.89, 35.66], [0.13, 16.91, 34.27], [2.91, 16.91, 34.27], [1.52, 14.89, 32.88], [4.31, 14.89, 32.88], [2.92, 16.91, 31.51], [0.12, 16.91, 31.51], [4.33, 14.87, 30.12], [1.52, 14.89, 30.1], [0.16, 16.92, 28.77], [2.91, 16.91, 28.8], [1.56, 14.91, 27.25], [4.36, 14.92, 27.34], [3.14, 16.97, 26.18], [0.13, 17.03, 26.12], [1.52, 18.93, 38.27], [4.31, 18.93, 38.24], [2.92, 0.73, 37.07], [0.12, 0.73, 37.07], [4.31, 18.93, 35.6], [1.52, 18.93, 35.66], [0.13, 0.73, 34.27], [2.91, 0.73, 34.27], [1.52, 18.93, 32.88], [4.31, 18.93, 32.88], [2.92, 0.73, 31.51], [0.12, 0.73, 31.51], [4.32, 18.92, 30.15], [1.52, 18.94, 30.13], [0.12, 0.72, 28.79], [2.94, 0.73, 28.75], [1.57, 19.01, 27.39], [4.38, 19.02, 27.36], [2.8, 0.74, 25.96], [5.5, 1.19, 25.98], [1.52, 2.75, 38.27], [4.31, 2.75, 38.24], [2.92, 4.77, 37.07], [0.12, 4.77, 37.07], [4.31, 2.75, 35.6], [1.52, 2.75, 35.66], [0.13, 4.77, 34.27], [2.91, 4.77, 34.27], [1.52, 2.75, 32.88], [4.31, 2.75, 32.88], [2.92, 4.78, 31.51], [0.12, 4.78, 31.51], [4.31, 2.74, 30.16], [1.5, 2.75, 30.19], [0.12, 4.77, 28.87], [2.89, 4.77, 28.81], [1.54, 2.67, 27.54], [4.21, 2.81, 27.42], [2.99, 4.71, 26.02], [0.22, 4.6, 26.25], [1.52, 6.8, 38.27], [4.31, 6.8, 38.24], [2.92, 8.82, 37.07], [0.12, 8.82, 37.07], [4.31, 6.8, 35.6], [1.52, 6.8, 35.66], [0.13, 8.82, 34.27], [2.91, 8.82, 34.27], [1.52, 6.8, 32.88], [4.31, 6.8, 32.88], [2.92, 8.82, 31.51], [0.12, 8.82, 31.51], [4.3, 6.81, 30.13], [1.5, 6.81, 30.15], [0.12, 8.81, 28.73], [2.91, 8.8, 28.76], [1.51, 6.73, 27.46], [4.25, 6.7, 27.35], [2.89, 8.72, 26.11], [0.02, 8.47, 25.97]], "largest_force_eV_per_A": 0.047}, "run_times": ["structure search with the learned potential PET-MAD and D3 (292 atoms): 1,256 s on 16 vCPUs (AMD EPYC).", "r²SCAN+rVV10 potentials and edges of a bulk crystal in our DFT code (8 atoms): 4 s on 16 vCPUs (AMD EPYC).", "HSE06 band edges of a bulk crystal in our DFT code (8 atoms): 8 s on 16 vCPUs (AMD EPYC).", "r²SCAN+rVV10 relaxation of a slab in our DFT code, 2 runs (292 atoms): 1,325 to 1,338 s each on 60 vCPUs (AMD EPYC, Intel Xeon).", "r²SCAN+rVV10 single point of a slab in our DFT code, 2 runs (292 atoms): 488 to 493 s each on 60 vCPUs (AMD EPYC, Intel Xeon).", "r²SCAN+rVV10 relaxation of a slab in our DFT code, 3 runs (100 to 192 atoms): 231 to 374 s each on 16 vCPUs (AMD EPYC, Intel Xeon).", "r²SCAN+rVV10 single point of a slab in our DFT code, 3 runs (100 to 192 atoms): 80 to 284 s each on 16 vCPUs (AMD EPYC, Intel Xeon)."]}